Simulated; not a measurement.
{"formula": "LiH2F3", "space_group": "Pnma", "property": "orbital make-up of the electronic states", "method": {"name": "r²SCAN+rVV10, with Löwdin's projections of the states", "program": "our DFT code", "known_error": "In our tests on 61 crystals, our DFT code and VASP agreed within 0.05 eV on a centre and 1 point on a share nine times in ten, but another choice of orbitals often changes a share by 10 to 60% of itself, and typically moves a centre by 0.1 eV, or by 0.3 for an early metal's d and 0.7 for a metal's p."}, "notes": ["Our DFT code projects the states on free atoms' orbitals, made orthogonal by Löwdin's method, and our own script averages over energy, so counts and shares are approximate.", "A shell's centre is the mean energy of the middle 80% of its filled states, over all its element's atoms, and its marks are the means around their 10% and 90% points. Its count includes its share of the bonds, so a formally empty shell has one too.", "What a shell has below the lowest energy that is counted, as in the 2s bands of N, O and F, is left out, so its count can be short.", "Energies are from the valence-band top, and states are counted down to −12 eV. A shell may have gaps between its marks, so its centre is a mean and needn't be a level. Weight in a distant band can pull a mark far out, and the centre too.", "The shares of the highest filled and the lowest empty state are means over any states that are degenerate with them. Those within 0.3 eV can differ, since a flatter band nearby can outweigh that state.", "The remaining notes are on the crystal's structure and ground state.", "The gap of a halide in r²SCAN+rVV10 is typically 25 to 35% too narrow, by our tests."], "caution": "Some of these results are doubtful; see the notes after them.", "structure": {"cell": {"a": 7.19, "b": 2.957, "c": 8.978}, "sites": [["Li", "4c", 0.1288, 0.25, 0.2304], ["H", "4c", 0.0925, 0.25, 0.6137], ["H", "4c", 0.3325, 0.25, 0.459], ["F", "4c", 0.2807, 0.25, 0.6019], ["F", "4c", 0.3704, 0.25, 0.3509], ["F", "4c", 0.4549, 0.25, 0.8685]], "relaxed_in": "r²SCAN+rVV10", "starting_structure": "a guess, made by putting other elements into another crystal's structure, and relaxing or resizing it with learned potentials"}, "values": {"filled_shells": {"H 1s": {"electrons_per_atom": 0.3, "centre_eV": -5.05, "lower_mark_eV": -5.5, "upper_mark_eV": -4.1}, "F 2p": {"electrons_per_atom": 5.7, "centre_eV": -1.51, "lower_mark_eV": -5.0, "upper_mark_eV": -0.4}}, "shares_within_0.3_eV_of_the_valence_band_top_percent": {"F 2p": 100}, "shares_within_0.3_eV_of_the_conduction_band_bottom_percent": {"H 1s": 21, "F 2p": 3, "the rest": 76}, "shares_of_the_highest_filled_state_percent": {"F 2p": 100}, "shares_of_the_lowest_empty_state_percent": {"H 1s": 20, "F 2p": 2, "the rest": 78}}, "ground_state": {"method": "r²SCAN+rVV10", "program": "our DFT code", "energy_above_hull_meV_per_atom": 0, "magnetic_order": "none"}, "notes_on_the_results": {"notes": ["The rest of the states lies in shells that aren't named, such as most elements' outer s, or in no orbital, as between the atoms. At the conduction-band bottom it is so large that the named shells are a poor description. Most metals' empty p shells aren't projected on, so their neighbours' counts and shares take in part of that weight."]}, "run_times": {"this_property": ["Our DFT code, r²SCAN+rVV10 single point with density of states (24 atoms, 108 k-points, 1,064-point k-mesh for the density of states): 28 s on 16 vCPUs (Intel Xeon)."]}}